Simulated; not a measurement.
{"formula": "La2V3Si4", "space_group": "P2_1/c", "property": "altermagnetism and spin splitting", "method": {"name": "r²SCAN", "program": "dft", "known_error": "Its classing of a given order agreed with a second analysis for all 137 antiferromagnets in our tests, so it is as sure as the calculated order and structure."}, "notes": ["The remaining notes are on the crystal's structure and ground state.", "r²SCAN can give a metal moments that are too large, or that the real one lacks, and can choose the wrong order.", "r²SCAN's large moments on V made several metals' volumes over 5% too large in our tests."], "values": {"is_altermagnet": false, "largest_spin_moment_within_a_sphere_μB": 1.71, "best_other_order_less_best_altermagnet_meV_per_magnetic_atom": -45}, "structure": {"cell": {"a": 7.13, "b": 7.072, "c": 6.947, "beta": 109.05}, "sites": [["La", "4e", 0.3184, 0.1615, 0.4405], ["V", "2a", 0, 0, 0], ["V", "4e", 0.2314, 0.6654, 0.2452], ["Si", "4e", -0.0043, 0.132, 0.6285], ["Si", "4e", 0.3966, 0.5544, 0.6117]], "relaxed_in": "r²SCAN", "starting_structure": "a guess, made by putting other elements into a known structure and scaling its cell"}, "ground_state": {"method": "r²SCAN", "program": "dft", "energy_above_hull_meV_per_atom": 197, "magnetic_order": "antiferromagnetic"}, "notes_on_the_results": {"notes": ["In the calculated order, spins are opposed in all of the V1–V2 pairs at 3.02 Å and in all at 3.06 Å. An element's sites are numbered as they come in the structure. The real crystal's pattern can be another.", "It isn't an altermagnet, since a translation takes one spin's atoms to the other's, which makes the two spins' bands the same at every k-point. Of the orders that were searched, the best altermagnet lies 45 meV per V higher. That compares the best order of each sort on the structure and k-points of the search's rougher runs, and so leaves out what each gains by relaxing."]}}